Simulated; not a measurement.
{"series": "Paramagnetic C on a site of O, at the charge +1, with S = 3/2", "what_changes": "the host or the site, and with them perhaps the atom that holds the spin", "about": "These values are gathered from the members' own records, and the series may have further members that aren't given here. A pair of members is compared in the methods that have both. The methods disagree on it if two put it in opposite orders, each by more than any stated margin, and it's otherwise too close to tell if one is within that margin. Signs are counted likewise. A percentage is null where the mean size is within the margin. Agreement between methods doesn't show that they're right.", "quantities": [{"quantity": "the isotropic hyperfine coupling of ¹³C, in MHz", "methods_and_checks": ["These are calculated by DFT in VASP, in HSE06, a dielectric-dependent PBE0, r²SCAN and PBEsol, all at HSE06's static structure, with no spin–orbit coupling. Even in the hybrids, a small isotropic part can be off by tens of per cent or more for that reason, as each record's tests on radicals show. Each cell has one k-point. For the same spin density a coupling goes as 1/S. Against measured couplings, HSE06's median error in size was 7% for nuclei other than transition-metal guests' own, which passed our check, and 39% for those, which missed it: d³ and d⁵ ions were too small, and the d⁷ and d⁸ ions of Co, Ni and Cu too large."], "members": [{"member": "C_O(+1) in rock-salt MgO", "HSE06": 0.43, "DD-PBE0": 1.71, "r²SCAN": 50.7}, {"member": "C_O(+1) in wurtzite ZnO", "note": "never the lowest charge", "HSE06": 20.6, "DD-PBE0": 20.8, "r²SCAN": 79.1}]}, {"quantity": "the net spin in the space that is nearer to the guest than to any other atom, in electrons", "methods_and_checks": ["These are calculated by DFT in VASP, in HSE06, a dielectric-dependent PBE0, r²SCAN and PBEsol, all at HSE06's static structure, with no spin–orbit coupling. Even in the hybrids, a small isotropic part can be off by tens of per cent or more for that reason, as each record's tests on radicals show. Each cell has one k-point. For the same spin density a coupling goes as 1/S. Against measured couplings, HSE06's median error in size was 7% for nuclei other than transition-metal guests' own, which passed our check, and 39% for those, which missed it: d³ and d⁵ ions were too small, and the d⁷ and d⁸ ions of Co, Ni and Cu too large."], "members": [{"member": "C_O(+1) in rock-salt MgO", "HSE06": 2.213, "DD-PBE0": 2.252, "r²SCAN": 2.178, "PBEsol": 2.05}, {"member": "C_O(+1) in wurtzite ZnO", "note": "never the lowest charge", "HSE06": 2.01, "DD-PBE0": 1.995, "r²SCAN": 1.876, "PBEsol": 1.711}], "agreement": {"margin": 0.02, "all methods": {"on_each_member's_sign": {"agree": 2, "disagree": 0}, "on_each_pair's_order": {"agree": 1, "disagree": 0}}, "DD-PBE0 against HSE06": {"on_each_member's_sign": {"agree": 2, "disagree": 0}, "on_each_pair's_order": {"agree": 1, "disagree": 0}, "mean_difference": 0.012, "mean_absolute_difference_as_percent_of_the_mean_size": 1.3, "mean_absolute_difference_in_changes_between_members_as_percent_of_their_mean_size": 26.6}, "r²SCAN against HSE06": {"on_each_member's_sign": {"agree": 2, "disagree": 0}, "on_each_pair's_order": {"agree": 1, "disagree": 0}, "mean_difference": -0.0845, "mean_absolute_difference_as_percent_of_the_mean_size": 4.0, "mean_absolute_difference_in_changes_between_members_as_percent_of_their_mean_size": 48.8}, "PBEsol against HSE06": {"on_each_member's_sign": {"agree": 2, "disagree": 0}, "on_each_pair's_order": {"agree": 1, "disagree": 0}, "mean_difference": -0.231, "mean_absolute_difference_as_percent_of_the_mean_size": 10.9, "mean_absolute_difference_in_changes_between_members_as_percent_of_their_mean_size": 67.0}}}]}